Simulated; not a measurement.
{"formula": "Fr2AuCl5", "space_group": "I4mm", "property": "Bader charges", "method": {"name": "r²SCAN+rVV10, with Bader's analysis of the density", "program": "our DFT code", "known_error": "In our tests on over 100 crystals, our DFT code's and VASP's mean charges of an element differed by 0.01 e in the median, and by about 0.3 e at most, in perchlorates, where our DFT code's match a calculation with all the electrons."}, "notes": ["Sites are numbered by element in the order of the structure's list, and are given only where an element's atoms differ by 0.05 e or more.", "A Bader charge is not an oxidation state: in a salt it's usually smaller, and in an alloy it also counts how the atoms share the space.", "Our own script averages the atoms' charges, and gives any maximum of the density on a bond between two like atoms of a non-metal or metalloid to those atoms.", "The values leave out spin–orbit coupling.", "The remaining notes are on the crystal's structure and ground state.", "Nearly all the compounds of Fr from which the hull is built are copies of like elements' compounds, so a missing competing phase is likelier than usual."], "caution": "The crystal's structure or ground state is in some doubt; see the notes after the results.", "values": {"mean_charges_e": {"Fr": 0.89, "Au": 0.8, "Cl": -0.51}, "charges_of_unlike_sites_e": {"Cl1": -0.74, "Cl2": -0.46}, "mean_basin_volumes_Å3": {"Fr": 41.3, "Au": 20.5, "Cl": 30.4}}, "structure": {"cell": {"a": 7.148, "c": 10.593}, "sites": [["Fr", "4b", 0, 0.5, 0], ["Au", "2a", 0, 0, 0.2412], ["Cl", "2a", 0, 0, 0.9621], ["Cl", "8c", 0.2292, 0.2292, 0.2537]], "relaxed_in": "r²SCAN+rVV10", "starting_structure": "a guess, made by putting other elements into another crystal's structure, with its cell estimated from like compounds, by learned potentials and a fit to DFT's volumes"}, "ground_state": {"method": "r²SCAN+rVV10", "program": "our DFT code", "energy_above_hull_meV_per_atom": 23, "magnetic_order": "none"}, "notes_on_the_results": {"notes": ["The basins leave out 6% of the cell, where the density is under 0.001 electrons per bohr³.", "The remaining notes are on the crystal's structure and ground state.", "In our tests on compounds of Rh, Ir, Pd, Pt or Au with oxygen or a halogen, so narrow a gap in r²SCAN+rVV10 was typically 45 to 65% narrower than HSE06's, which may itself be too wide."]}, "run_times": {"this_property": ["Our DFT code, r²SCAN+rVV10 single point with Bader charges (8 atoms, 144 k-points): 66 s on 4 vCPUs (Intel Xeon)."]}}